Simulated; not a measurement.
{"material": "R-3 MnTiO₃(01-12) on Pmc2₁ InGaN₂(010) [wurtzite (10-10)]", "family": "junctions of semiconductors and insulators", "design": {"substrate": "InGaN2", "film": "MnTiO3", "fit": 1}, "method": "One abrupt interface between two stoichiometric slabs in vacuum, at 0 K, with the film strained to the substrate. Indices are on the axes of each space group's standard setting. Each crystal was relaxed beforehand in r²SCAN+rVV10 in VASP. The learned potential PET-MAD ranked its faces and endings, and with D3 chose the arrangement, and but for magnetic metals and some other magnets set the film's thinning and inner displacements and each slab's far face, which DFT holds as they are. r²SCAN+rVV10 in our DFT code (PAW, 480 eV, dipole correction) relaxed up to 6 Å on each side of the interface, and the same atoms of each slab alone, for up to three pairs of endings. The values are those of the pair with the highest work of separation less the cost of its two cuts, which is the potential's less what the bare slabs gain in DFT. Band edges are those of the unstrained bulk crystals in HSE06, plus any spin–orbit shift from r²SCAN in VASP, lined up by the atoms' potentials in each slab's middle, and followed to the interface along any field there.", "check_against_measurements": {"summary": "The valence offsets were compared with published measurements on 103 pairs, whatever face was measured, and the conduction offsets on 40, many of them derived from measured gaps. They were 0.91 and 0.93 eV off (root mean square). Half of the valence offsets were within 0.38 eV, but 19 missed by over 1 eV, and the worst by 3.9 eV. Sorted afterwards, those with a face that is said to be made neutral by a partly filled plane, or with a warning of a field, did no better than predicting no change, and those with a gap of over 6 eV were about 1.2 eV off. The work and the dipole are unchecked. About a fifth of the library was added after this comparison: most of its magnets, ordered alloys and semimetals, every crystal of over 24 atoms, and those with Pr, Nd or a noble gas.", "properties": {"valence offset": {"bar": "missed, with a mean error in a change of 0.92 eV, against a bar of 0.35 and 1.76 for predicting no change", "least_change_taken_as_resolved": "0.95 eV"}, "conduction offset": {"bar": "missed, with a mean error in a change of 0.70 eV, against a bar of 0.35 and 1.42 for predicting no change", "least_change_taken_as_resolved": "0.95 eV"}}}, "known_limit": "Our DFT code often warns that a k-mesh, which is shifted off Γ, lacks the crystal's symmetry. For 107 bulk crystals with that warning, the HSE06 gaps were within 0.1 eV of VASP's. Its effect on the slabs is untested.", "warnings": ["HSE06 can miss a magnet's gap by over 1 eV. It makes those of iron(III)'s and chromium(III)'s oxides too wide, and those of manganese(II)'s compounds too narrow.", "Under this face, InGaN₂'s ordered cell has planes with unlike shares of In and Ga, where a random alloy's are alike. So its bare levels and the values belong to this ordering and ending, and needn't be the alloy's.", "InGaN₂ is a small ordered cell, which stands for a crystal whose mixed atoms are usually disordered. Its gap and band edges may differ from a random one's by a few tenths of an eV.", "Nothing tests how far the two crystals would react in time, or whether this interface could be grown. Other faces, endings or oxygen contents can give very different values."], "substrate": {"formula": "InGaN2", "space_group": "Pmc2_1", "lattice_lengths_A": [3.341, 5.848, 5.45], "face": "(010)", "cells_in_the_ending": 1, "outer_planes_before_relaxing": "InN, GaN at 1.0 Å, GaN at 2.8 Å", "on_the_relaxed_bare_face": "each element's outermost atom lies at a depth of 0.0 Å for N, 0.2 Å for In and 0.8 Å for Ga", "hse06_gap_eV": 1.59, "r2scan_rvv10_gap_without_spin_orbit_coupling_eV": 0.82, "spin_orbit_coupling_included": true, "bare_ionisation_energy_eV": 5.83, "bare_electron_affinity_eV": 4.23}, "film": {"formula": "MnTiO3", "space_group": "R-3", "lattice_lengths_A": [5.113, 5.113, 14.144], "face": "(01-12)", "cells_in_the_ending": 1, "outer_planes_before_relaxing": "O₂, MnTi at 0.4 Å, O₂ at 1.2 Å, MnTiO at 2.1 Å", "on_the_relaxed_bare_face": "each element's outermost atom lies at a depth of 0.0 Å for O, 0.4 Å for Mn and 0.6 Å for Ti", "space_group_note": "The group is that without the spins. The cell was relaxed in a magnetic order of lower symmetry.", "note": "The lattice lengths are the unstrained crystal's, and the bare levels the strained film's.", "hse06_gap_eV": 3.36, "r2scan_rvv10_gap_without_spin_orbit_coupling_eV": 1.86, "spin_orbit_coupling_included": false, "bare_ionisation_energy_eV": 5.98, "bare_electron_affinity_eV": 2.63}, "fit": "2 cells of MnTiO₃(01-12) on 3 of InGaN₂(010), with [01-1-1] along [001], in 54.6 Å² and 196 atoms; the film is strained by −2.0% and −2.0% in the plane and +2.4% along its normal", "values": {"valence_offset_eV": -0.04, "conduction_offset_eV": 1.73, "work_of_separation_J_per_m2": 1.5, "shortest_distance_across_A": 2.08, "interface_dipole_eV": 0.12, "alignment": "between types I and II, as the two valence edges are nearly level"}, "standard_errors": {"valence_offset_eV": 0.18, "conduction_offset_eV": 0.18, "interface_dipole_eV": 0.2, "shortest_distance_across_A": 0.1}, "definitions": {"valence_offset_eV": "The film's valence edge less the substrate's.", "conduction_offset_eV": "The film's conduction edge less the substrate's.", "work_of_separation_J_per_m2": "The energy to part the interface into two relaxed slabs, with the film still strained.", "shortest_distance_across_A": "The shortest distance between an atom of the substrate and one of the film.", "interface_dipole_eV": "How far joining raises the film's levels against the substrate's, from where a common vacuum level puts them.", "standard_errors": "Rough allowances for tied endings, a field in a slab, charge in r²SCAN's bands or a semimetal's gap on the k-mesh. They aren't statistical, and leave out the method's own error."}, "search": ["the learned potential PET-MAD, with D3's dispersion, relaxed 32 placings of 2 pairs of endings, and has a work of separation of 1.35 J/m² for this one", "InGaN₂ ends, before relaxing and in one cell of its face, in InN, GaN at 1.0 Å, GaN at 2.8 Å", "MnTiO₃ ends, before relaxing and in one cell of its face, in O₂, MnTi at 0.4 Å, O₂ at 1.2 Å, MnTiO at 2.1 Å", "InGaN₂'s indices are on its ordered cell's axes, and its (010) is the (10-10) face of its parent wurtzite", "the potential has no spin, and was given Mg in place of Mn"], "other_endings": ["in the same DFT with InGaN₂ ending in GaN, InN at 1.0 Å, which ranks 0.04 J/m² behind: valence offset +0.32 eV, conduction offset +2.08 eV, dipole −0.27 eV and work of separation 1.51 J/m², with a bare ionisation energy of 6.57 eV for InGaN₂ and O–Ga nearest across (its joined cell's furthest atom, of Ga, moved 0.46 Å; less sure, for a field in a slab)", "another pair of endings ties with the first, in this ranking or in the potential's alone, so its values could have come first"], "bonding": "shortest distance across 2.08 Å (Ti–N, the film's atom first); contacts within 1.17 times their covalent radii and 0.7 Å of both atoms' shortest: Ti–N 3.7 per nm² at 2.08–2.09 Å, O–In 3.7 per nm² at 2.09–2.22 Å, Mn–In 1.8 per nm² at 2.78 Å", "magnetism": ["bulk MnTiO₃ is antiferromagnetic, with 4.4 µB on Mn, which came lowest from 8 collinear starts in VASP's r²SCAN before it was relaxed, though another nearly ties with it; longer and non-collinear orders weren't tried, and the real crystal's may differ", "in our DFT code's spheres, which differ from VASP's, its magnetic atoms nearest the interface have 3.8 µB on Mn, against 3.9 µB on Mn at the bare face; inside the slab they have 4.0 µB on Mn", "MnTiO₃'s cells are counted as magnetic ones, and its slab's moments needn't cancel", "with spins started as in the bulk, the joined cell has 0.0 µB, and its parts 0.0"], "moments_of_the_structures_atoms_bohr_magnetons": [-0.0, -0.0, -0.0, -0.0, -0.0, -0.0, -0.0, -0.0, -0.0, -0.0, -0.0, -0.0, 0.0, -0.0, 0.0, 0.0, -0.0, 0.0, 0.0, 0.0, 0.0, 0.0, 0.0, 0.0, 0.0, 0.0, 0.0, 0.0, 0.03, 0.0, 0.01, 0.01, -0.0, -0.0, 0.0, -0.0, -0.0, -0.0, -0.0, -0.0, -0.0, -0.0, -0.0, -0.0, 0.0, -0.0, 0.0, -0.0, 0.0, 0.0, 0.0, 0.0, 0.0, 0.0, 0.0, 0.0, -0.0, 0.01, 0.0, 0.0, 0.02, 0.0, -0.0, -0.0, -0.0, -0.0, -0.0, -0.0, -0.0, -0.0, -0.0, -0.0, -0.0, -0.0, -0.0, -0.0, 0.0, -0.0, 0.0, 0.0, -0.0, 0.0, 0.0, 0.0, 0.0, -0.0, 0.0, -0.0, -0.0, 0.0, 0.0, 0.0, 0.0, 0.0, 0.03, 0.01, 0.01, -0.01, -3.84, -0.09, 0.01, 0.01, -0.02, 3.93, 0.0, -0.02, -0.0, 0.0, -3.92, -0.03, 0.0, -0.0, 0.01, 3.96, -0.01, 0.0, -0.0, 0.0, -3.96, -0.02, 0.0, -0.0, 0.01, 3.96, -0.0, 0.0, -0.01, 0.01, -3.96, -0.01, 0.0, -0.0, 0.02, 3.98, -0.0, 0.01, 0.03, 0.01, -4.06, -0.0, 0.01, 0.01, 0.08, 3.77, 0.01, 0.02, 0.01, -0.01, -3.84, -0.09, 0.01, 0.01, -0.02, 3.93, 0.0, -0.02, -0.0, 0.0, -3.92, -0.03, 0.0, -0.0, 0.01, 3.96, -0.01, 0.0, -0.0, 0.0, -3.96, -0.02, 0.0, -0.0, 0.01, 3.96, -0.01, 0.0, -0.01, 0.01, -3.96, -0.01, 0.0, -0.0, 0.02, 3.99, -0.01, 0.01, 0.02, 0.01, -3.96, 0.01, 0.01, 0.0, 0.07, 3.77, 0.01, 0.04], "structure": {"cell_A": [[0.0, 5.45, 0.0], [-10.023, 0.0, 0.0], [0.0, 0.0, 53.76]], "symbols": "In N Ga N N Ga N In In N Ga N N Ga N In In N Ga N N Ga N In In N Ga N N Ga N In In N Ga N N Ga N In In N Ga N N Ga N In In N Ga N N Ga N In In N Ga N N Ga N In In N Ga N N Ga N In In N Ga N N Ga N In In N Ga N N Ga N In In N Ga N N Ga N In O O Mn Ti O O Ti Mn O O O O Mn Ti O O Ti Mn O O O O Mn Ti O O Ti Mn O O O O Mn Ti O O Ti Mn O O O O Mn Ti O O Ti Mn O O O O Mn Ti O O Ti Mn O O O O Mn Ti O O Ti Mn O O O O Mn Ti O O Ti Mn O O O O Mn Ti O O Ti Mn O O O O Mn Ti O O Ti Mn O O", "substrate_atoms": 96, "positions_from_the_learned_potential_A": [[-6.68, 5.25, 6.83], [-6.68, 3.22, 6.61], [-5.01, 2.71, 7.45], [-5.01, 0.78, 7.65], [-5.01, 3.5, 9.3], [-5.01, 5.43, 9.47], [-6.68, 0.57, 10.32], [-6.68, 2.74, 10.37], [-6.68, 5.45, 12.41], [-6.68, 3.28, 12.47], [-5.01, 2.72, 13.38], [-5.01, 0.77, 13.48], [-5.01, 3.5, 15.16], [-5.01, 5.44, 15.26], [-6.68, 0.55, 16.16], [-6.68, 2.72, 16.23], [-6.68, 5.45, 18.25], [-6.68, 3.28, 18.32], [-5.01, 2.72, 19.23], [-5.01, 0.77, 19.33], [-5.01, 3.5, 21.01], [-5.01, 5.44, 21.1], [-6.68, 0.55, 22.01], [-6.68, 2.72, 22.08], [-6.63, 0.01, 24.11], [-6.63, 3.3, 24.15], [-5.04, 2.72, 25.14], [-5.02, 0.78, 25.34], [-5.08, 3.52, 27.0], [-5.0, 0.03, 27.19], [-6.77, 0.53, 28.08], [-6.84, 2.7, 27.91], [-3.34, 5.25, 6.83], [-3.34, 3.22, 6.61], [-1.67, 2.71, 7.45], [-1.67, 0.78, 7.65], [-1.67, 3.5, 9.3], [-1.67, 5.43, 9.47], [-3.34, 0.57, 10.32], [-3.34, 2.74, 10.37], [-3.34, 5.45, 12.41], [-3.34, 3.28, 12.47], [-1.67, 2.72, 13.38], [-1.67, 0.77, 13.48], [-1.67, 3.5, 15.16], [-1.67, 5.44, 15.26], [-3.34, 0.55, 16.16], [-3.34, 2.72, 16.23], [-3.34, 5.45, 18.25], [-3.34, 3.28, 18.32], [-1.67, 2.72, 19.23], [-1.67, 0.77, 19.33], [-1.67, 3.5, 21.01], [-1.67, 5.44, 21.1], [-3.34, 0.55, 22.01], [-3.34, 2.72, 22.08], [-3.41, 0.01, 24.11], [-3.39, 3.28, 24.19], [-1.68, 2.71, 25.0], [-1.7, 0.78, 25.07], [-1.64, 3.51, 26.79], [-1.64, 0.0, 26.86], [-3.18, 0.55, 27.91], [-3.29, 2.72, 27.78], [-0.0, 5.25, 6.83], [-10.02, 3.22, 6.61], [-8.35, 2.71, 7.45], [-8.35, 0.78, 7.65], [-8.35, 3.5, 9.3], [-8.35, 5.43, 9.47], [-10.02, 0.57, 10.32], [-10.02, 2.74, 10.37], [0.0, 5.45, 12.41], [0.0, 3.28, 12.47], [-8.35, 2.72, 13.38], [-8.35, 0.77, 13.48], [-8.35, 3.5, 15.16], [-8.35, 5.44, 15.26], [0.0, 0.55, 16.16], [0.0, 2.72, 16.23], [0.0, 5.45, 18.25], [0.0, 3.28, 18.32], [-8.35, 2.72, 19.23], [-8.35, 0.77, 19.33], [-8.35, 3.5, 21.01], [-8.35, 5.44, 21.1], [0.0, 0.55, 22.01], [0.0, 2.72, 22.08], [-10.01, 0.01, 24.1], [-10.02, 3.29, 24.14], [-8.32, 2.73, 24.96], [-8.3, 0.8, 25.12], [-8.31, 3.56, 26.69], [-8.36, 0.01, 26.92], [-0.02, 0.55, 27.59], [-9.93, 2.58, 27.61], [-4.45, 0.23, 47.15], [-3.55, 2.88, 47.02], [-2.77, 4.74, 46.72], [-9.97, 1.87, 46.62], [-1.19, 3.44, 46.14], [-1.71, 0.86, 45.99], [-2.54, 2.35, 45.26], [-0.21, 4.96, 45.24], [-4.32, 1.59, 44.9], [-3.36, 4.26, 44.77], [-1.94, 2.46, 43.5], [-0.99, 5.17, 43.35], [-0.14, 1.65, 43.05], [-2.66, 4.37, 43.07], [-3.63, 0.34, 42.36], [-4.18, 3.25, 42.24], [-0.14, 4.69, 41.5], [-2.68, 1.9, 41.44], [-1.82, 3.88, 41.24], [-0.86, 1.1, 41.0], [-4.44, 4.8, 39.76], [-3.48, 2.01, 39.52], [-2.63, 3.99, 39.32], [-0.15, 1.21, 39.26], [-1.13, 2.64, 38.52], [-1.67, 0.1, 38.4], [-2.65, 1.54, 37.66], [-0.17, 4.2, 37.6], [-4.33, 0.73, 37.4], [-3.37, 3.4, 37.16], [-1.93, 1.65, 35.92], [-0.98, 4.32, 35.68], [-0.12, 0.85, 35.48], [-2.65, 3.51, 35.42], [-3.61, 4.96, 34.75], [-4.15, 2.38, 34.62], [-0.14, 3.83, 33.88], [-2.63, 1.07, 33.87], [-1.79, 3.02, 33.57], [-0.82, 0.29, 33.39], [-4.37, 3.94, 32.26], [-3.45, 1.18, 32.01], [-2.56, 3.11, 31.66], [-0.12, 0.46, 31.65], [-1.07, 1.83, 30.82], [-1.63, 4.71, 30.68], [-2.79, 0.63, 29.97], [-0.0, 3.45, 30.36], [-4.34, 5.21, 30.07], [-3.43, 2.54, 29.84], [-9.46, 0.23, 47.15], [-8.56, 2.88, 47.02], [-7.78, 4.74, 46.72], [-4.96, 1.87, 46.62], [-6.2, 3.44, 46.14], [-6.73, 0.86, 45.99], [-7.55, 2.35, 45.26], [-5.22, 4.96, 45.24], [-9.33, 1.59, 44.9], [-8.37, 4.26, 44.77], [-6.95, 2.46, 43.5], [-6.0, 5.17, 43.35], [-5.15, 1.65, 43.05], [-7.67, 4.37, 43.07], [-8.65, 0.34, 42.36], [-9.19, 3.25, 42.24], [-5.16, 4.69, 41.5], [-7.69, 1.9, 41.44], [-6.83, 3.88, 41.24], [-5.87, 1.1, 41.0], [-9.45, 4.8, 39.76], [-8.49, 2.01, 39.52], [-7.64, 3.99, 39.32], [-5.16, 1.21, 39.26], [-6.14, 2.64, 38.52], [-6.68, 0.1, 38.4], [-7.66, 1.54, 37.66], [-5.18, 4.2, 37.6], [-9.34, 0.73, 37.4], [-8.38, 3.4, 37.16], [-6.94, 1.65, 35.92], [-5.99, 4.32, 35.68], [-5.13, 0.85, 35.48], [-7.67, 3.51, 35.42], [-8.63, 4.96, 34.73], [-9.17, 2.39, 34.61], [-5.15, 3.81, 33.92], [-7.67, 1.08, 33.86], [-6.8, 3.01, 33.59], [-5.84, 0.28, 33.48], [-9.44, 3.92, 32.18], [-8.48, 1.22, 31.97], [-7.63, 3.09, 31.72], [-5.12, 0.44, 31.78], [-6.12, 1.81, 30.93], [-6.64, 4.65, 30.9], [-7.59, 0.61, 30.04], [-5.06, 3.41, 30.48], [-9.14, 5.22, 30.01], [-8.37, 2.53, 29.54]], "relaxed_positions_A": [[-6.68, 5.25, 6.83], [-6.68, 3.22, 6.61], [-5.01, 2.71, 7.45], [-5.01, 0.78, 7.65], [-5.01, 3.5, 9.3], [-5.01, 5.43, 9.47], [-6.68, 0.57, 10.32], [-6.68, 2.74, 10.37], [-6.68, 5.45, 12.41], [-6.68, 3.28, 12.47], [-5.01, 2.72, 13.38], [-5.01, 0.77, 13.48], [-5.01, 3.5, 15.16], [-5.01, 5.44, 15.26], [-6.68, 0.55, 16.16], [-6.68, 2.72, 16.23], [-6.68, 5.45, 18.25], [-6.68, 3.28, 18.32], [-5.01, 2.72, 19.23], [-5.01, 0.77, 19.33], [-5.01, 3.5, 21.01], [-5.01, 5.44, 21.1], [-6.68, 0.55, 22.01], [-6.68, 2.72, 22.08], [-6.63, 0.01, 24.12], [-6.64, 3.3, 24.15], [-5.04, 2.73, 25.11], [-5.02, 0.79, 25.32], [-5.07, 3.53, 26.94], [-5.01, 0.03, 27.16], [-6.76, 0.53, 28.06], [-6.8, 2.73, 27.91], [-3.34, 5.25, 6.83], [-3.34, 3.22, 6.61], [-1.67, 2.71, 7.45], [-1.67, 0.78, 7.65], [-1.67, 3.5, 9.3], [-1.67, 5.43, 9.47], [-3.34, 0.57, 10.32], [-3.34, 2.74, 10.37], [-3.34, 5.45, 12.41], [-3.34, 3.28, 12.47], [-1.67, 2.72, 13.38], [-1.67, 0.77, 13.48], [-1.67, 3.5, 15.16], [-1.67, 5.44, 15.26], [-3.34, 0.55, 16.16], [-3.34, 2.72, 16.23], [-3.34, 5.45, 18.25], [-3.34, 3.28, 18.32], [-1.67, 2.72, 19.23], [-1.67, 0.77, 19.33], [-1.67, 3.5, 21.01], [-1.67, 5.44, 21.1], [-3.34, 0.55, 22.01], [-3.34, 2.72, 22.08], [-3.4, 0.01, 24.11], [-3.39, 3.29, 24.18], [-1.68, 2.72, 24.98], [-1.7, 0.79, 25.06], [-1.64, 3.53, 26.75], [-1.63, 0.01, 26.86], [-3.19, 0.55, 27.89], [-3.29, 2.72, 27.73], [-0.0, 5.25, 6.83], [-10.02, 3.22, 6.61], [-8.35, 2.71, 7.45], [-8.35, 0.78, 7.65], [-8.35, 3.5, 9.3], [-8.35, 5.43, 9.47], [-10.02, 0.57, 10.32], [-10.02, 2.74, 10.37], [0.0, 5.45, 12.41], [0.0, 3.28, 12.47], [-8.35, 2.72, 13.38], [-8.35, 0.77, 13.48], [-8.35, 3.5, 15.16], [-8.35, 5.44, 15.26], [0.0, 0.55, 16.16], [0.0, 2.72, 16.23], [0.0, 5.45, 18.25], [0.0, 3.28, 18.32], [-8.35, 2.72, 19.23], [-8.35, 0.77, 19.33], [-8.35, 3.5, 21.01], [-8.35, 5.44, 21.1], [0.0, 0.55, 22.01], [0.0, 2.72, 22.08], [-10.0, 0.02, 24.1], [-10.02, 3.3, 24.14], [-8.32, 2.73, 24.98], [-8.3, 0.8, 25.12], [-8.31, 3.55, 26.71], [-8.37, 0.02, 26.92], [-0.02, 0.58, 27.61], [-9.96, 2.62, 27.63], [-4.47, 0.24, 47.31], [-3.56, 2.89, 47.18], [-2.79, 4.75, 46.87], [-9.99, 1.88, 46.78], [-1.21, 3.45, 46.29], [-1.73, 0.87, 46.15], [-2.56, 2.36, 45.41], [-0.23, 4.97, 45.39], [-4.34, 1.6, 45.05], [-3.38, 4.27, 44.93], [-1.96, 2.47, 43.65], [-1.01, 5.18, 43.51], [-0.16, 1.66, 43.2], [-2.68, 4.38, 43.23], [-3.65, 0.35, 42.52], [-4.2, 3.26, 42.4], [-0.16, 4.69, 41.66], [-2.7, 1.91, 41.6], [-1.84, 3.89, 41.4], [-0.88, 1.1, 41.16], [-4.46, 4.81, 39.92], [-3.5, 2.02, 39.68], [-2.65, 4.0, 39.48], [-0.17, 1.22, 39.42], [-1.15, 2.65, 38.68], [-1.69, 0.11, 38.56], [-2.67, 1.55, 37.81], [-0.19, 4.21, 37.76], [-4.35, 0.74, 37.55], [-3.39, 3.41, 37.32], [-1.95, 1.66, 36.08], [-1.0, 4.32, 35.84], [-0.14, 0.85, 35.64], [-2.67, 3.52, 35.58], [-3.62, 4.96, 34.85], [-4.17, 2.41, 34.73], [-0.16, 3.86, 33.97], [-2.63, 1.05, 33.9], [-1.8, 3.04, 33.69], [-0.82, 0.26, 33.4], [-4.42, 3.91, 32.3], [-3.45, 1.15, 32.01], [-2.54, 3.15, 31.71], [-0.12, 0.41, 31.64], [-1.06, 1.79, 30.79], [-1.63, 4.73, 30.66], [-2.78, 0.63, 29.92], [0.04, 3.39, 30.3], [-4.34, 5.21, 30.06], [-3.39, 2.54, 29.81], [-9.48, 0.24, 47.31], [-8.58, 2.89, 47.18], [-7.8, 4.75, 46.87], [-4.98, 1.88, 46.78], [-6.22, 3.45, 46.29], [-6.75, 0.87, 46.15], [-7.57, 2.36, 45.41], [-5.24, 4.97, 45.39], [-9.35, 1.6, 45.05], [-8.39, 4.27, 44.93], [-6.97, 2.47, 43.65], [-6.02, 5.18, 43.51], [-5.17, 1.66, 43.2], [-7.69, 4.38, 43.23], [-8.67, 0.35, 42.52], [-9.21, 3.26, 42.4], [-5.17, 4.69, 41.66], [-7.71, 1.91, 41.6], [-6.85, 3.89, 41.4], [-5.89, 1.1, 41.16], [-9.47, 4.81, 39.92], [-8.51, 2.02, 39.68], [-7.66, 4.0, 39.48], [-5.18, 1.22, 39.42], [-6.16, 2.65, 38.68], [-6.7, 0.11, 38.56], [-7.68, 1.55, 37.81], [-5.2, 4.21, 37.76], [-9.36, 0.74, 37.55], [-8.4, 3.41, 37.32], [-6.96, 1.66, 36.08], [-6.01, 4.32, 35.84], [-5.15, 0.85, 35.64], [-7.68, 3.52, 35.58], [-8.65, 4.96, 34.83], [-9.19, 2.42, 34.71], [-5.16, 3.84, 34.01], [-7.69, 1.06, 33.89], [-6.81, 3.04, 33.71], [-5.83, 0.27, 33.53], [-9.49, 3.9, 32.22], [-8.51, 1.2, 31.99], [-7.64, 3.11, 31.79], [-5.1, 0.38, 31.79], [-6.11, 1.76, 30.96], [-6.64, 4.68, 30.93], [-7.56, 0.62, 29.99], [-5.09, 3.37, 30.41], [-9.13, 5.2, 30.01], [-8.26, 2.5, 29.57]], "largest_force_eV_per_A": 0.03}, "run_times": ["structure search with the learned potential PET-MAD and D3 (196 atoms): 473 s on 16 vCPUs (AMD EPYC).", "r²SCAN+rVV10 potentials and edges of a bulk crystal in our DFT code, 2 runs (8 to 10 atoms): 4 to 14 s each on 16 vCPUs (AMD EPYC).", "HSE06 band edges of a bulk crystal in our DFT code, 2 runs (8 to 10 atoms): 20 to 22 s each on 16 vCPUs (AMD EPYC).", "r²SCAN+rVV10 relaxation of a slab in our DFT code, 5 runs (96 to 196 atoms): 135 to 2,246 s each on 16 vCPUs (Intel Xeon).", "r²SCAN+rVV10 single point of a slab in our DFT code, 5 runs (96 to 196 atoms): 50 to 1,002 s each on 16 vCPUs (AMD EPYC, Intel Xeon)."]}